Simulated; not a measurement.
{"material": "amorphous As₁₆Ge₁₁Si₇Te₆₆", "family": "chalcogenide glasses", "design": {"Ge": 11, "As": 16, "Sb": 0, "Si": 7, "Ga": 0, "chalcogens": {"Te": 100}}, "nominal_atomic_percent": {"As": 16, "Ge": 11, "Si": 7, "Te": 66.0}, "method": "One small cell of this glass, which a learned potential quenched from the melt. r²SCAN-D3 in the DFT code relaxed the atoms without spin, in a cell whose volume the potential had set, and HSE06 was run on the result. A gap lies between a cell's highest filled and lowest empty levels at Γ. The gap without tail states leaves about four orbitals per hundred atoms out of each band. The formation energy is from the elements' crystals, with no correction. The quench is many orders of magnitude faster than any real melt's, and the glass has no hydrogen or pores, so a deposited film may be denser or lighter. This composition may crystallise or unmix when it is really melted. In tests r²SCAN-D3 lowered the potential's resting cells by 20 to 75 meV/atom, so the potential's structures are approximate.", "check_against_measurements": "None of these values has been checked against measurements.", "atoms_in_the_cell": {"As": 12, "Ge": 9, "Si": 6, "Te": 52}, "shows_crystalline_order": false, "formation_energy_ev_per_atom": 0.055, "r2scan_gap_ev": 0.583, "r2scan_gap_without_tail_states_ev": 1.112, "hse06_gap_ev": 0.87, "hse06_gap_without_tail_states_ev": 1.477, "relaxation": {"converged": true, "steps": 29, "energy_change_ev": -2.978, "largest_force_left_ev_per_angstrom": 0.061}, "structure_from_the_learned_potential": {"cubic_cell_side_angstrom": 13.954, "positions_angstrom": {"As": [[1.42, 10.345, 9.513], [1.216, 13.276, 5.354], [7.604, 7.396, 11.783], [2.034, 1.318, 12.236], [11.626, 6.534, 3.991], [3.305, 10.319, 0.94], [5.553, 3.555, 12.41], [8.498, 8.934, 4.535], [8.845, 5.261, 11.612], [6.599, 1.243, 9.002], [10.898, 2.835, 12.881], [6.995, 7.794, 9.384]], "Ge": [[2.231, 3.753, 7.885], [8.296, 10.454, 6.527], [0.539, 9.506, 5.267], [11.732, 0.506, 12.962], [9.783, 4.062, 2.017], [5.205, 1.144, 3.004], [11.688, 12.386, 4.392], [6.818, 13.136, 5.238], [3.047, 3.506, 12.848]], "Si": [[11.228, 6.394, 0.16], [3.437, 1.219, 10.298], [10.85, 8.822, 4.215], [3.519, 0.012, 13.585], [5.14, 2.829, 10.168], [12.58, 8.123, 1.089]], "Te": [[11.774, 0.93, 2.834], [2.149, 1.139, 8.146], [3.125, 11.667, 12.614], [1.961, 11.202, 6.94], [8.533, 1.122, 10.763], [13.547, 0.151, 0.825], [11.912, 10.007, 6.174], [5.891, 9.806, 0.805], [5.285, 6.3, 12.289], [8.642, 4.787, 9.022], [8.922, 6.449, 1.24], [5.059, 13.245, 9.946], [1.672, 5.412, 11.639], [7.234, 4.837, 4.766], [7.213, 13.407, 2.676], [10.915, 10.699, 12.342], [12.114, 5.993, 6.521], [11.108, 9.99, 1.981], [0.261, 4.202, 9.629], [10.254, 2.513, 9.066], [2.458, 8.083, 13.737], [0.018, 7.201, 3.002], [9.054, 9.351, 8.812], [11.297, 11.847, 9.821], [5.736, 7.504, 2.26], [8.776, 2.314, 0.396], [9.734, 12.864, 13.564], [4.602, 4.701, 8.593], [12.839, 0.043, 10.648], [8.484, 6.888, 6.176], [3.01, 13.929, 2.112], [13.929, 9.18, 13.196], [0.044, 2.654, 4.142], [9.172, 12.978, 6.395], [2.579, 3.965, 1.42], [5.75, 10.952, 6.204], [3.201, 8.456, 9.149], [3.447, 8.277, 3.739], [0.63, 7.15, 7.288], [12.681, 2.497, 6.57], [12.303, 4.128, 0.862], [2.132, 4.532, 5.332], [4.127, 6.602, 5.807], [13.369, 8.708, 9.292], [0.337, 11.644, 3.434], [11.155, 6.526, 11.6], [9.422, 3.162, 4.461], [12.858, 13.587, 6.662], [5.888, 0.686, 13.2], [5.379, 9.725, 10.232], [5.219, 1.195, 5.644], [5.216, 3.708, 2.236]]}}, "structure_relaxed_by_dft": {"cubic_cell_side_angstrom": 13.954, "positions_angstrom": {"As": [[1.575, 10.62, 9.216], [1.137, 13.106, 5.608], [7.74, 7.338, 11.914], [1.906, 1.559, 12.349], [11.471, 6.316, 3.976], [3.242, 10.701, 1.229], [5.604, 3.616, 12.228], [8.581, 8.988, 4.491], [9.012, 5.276, 11.513], [6.366, 1.12, 9.001], [10.607, 2.433, 12.236], [7.054, 8.129, 9.639]], "Ge": [[2.157, 3.53, 7.834], [8.393, 10.471, 6.482], [0.691, 9.248, 4.889], [11.507, 0.237, 12.864], [9.809, 3.892, 1.695], [5.162, 1.229, 3.054], [11.641, 12.352, 4.502], [6.817, 13.198, 5.212], [3.129, 3.651, 12.784]], "Si": [[11.36, 6.341, 0.044], [3.23, 1.322, 10.394], [10.906, 8.658, 4.231], [3.31, 0.153, 13.696], [4.997, 2.831, 10.02], [12.623, 8.079, 1.018]], "Te": [[11.609, 0.84, 3.046], [2.024, 0.937, 8.249], [2.587, 11.839, 12.894], [2.269, 10.904, 6.672], [8.969, 1.093, 10.475], [13.12, 13.911, 0.91], [12.22, 9.471, 6.244], [5.86, 10.273, 1.353], [5.328, 6.283, 12.006], [8.228, 5.025, 9.039], [9.064, 6.356, 1.151], [4.96, 13.389, 10.311], [1.742, 5.543, 11.544], [7.142, 5.184, 4.581], [7.082, 13.501, 2.57], [10.501, 10.394, 12.23], [12.274, 5.944, 6.491], [11.149, 9.873, 2.001], [0.304, 4.214, 9.635], [9.661, 2.764, 8.392], [2.567, 8.214, 0.44], [13.841, 6.963, 2.94], [9.288, 9.249, 8.663], [11.4, 11.462, 9.851], [5.411, 7.617, 1.937], [8.666, 2.28, 0.021], [9.373, 12.712, 13.236], [4.448, 4.639, 8.396], [13.1, 13.396, 10.965], [8.442, 7.015, 6.227], [2.837, 0.336, 2.215], [0.14, 9.123, 13.253], [0.134, 2.589, 4.193], [9.174, 13.003, 6.465], [2.969, 4.322, 1.372], [5.852, 10.999, 6.313], [3.319, 8.878, 10.165], [3.445, 8.07, 3.914], [1.414, 6.912, 6.904], [12.529, 2.991, 6.426], [12.273, 4.08, 0.769], [2.273, 4.161, 5.289], [4.195, 7.892, 6.641], [0.268, 8.354, 9.142], [0.312, 11.732, 3.521], [11.318, 6.616, 11.474], [9.024, 3.249, 4.133], [12.727, 13.416, 6.76], [5.784, 0.301, 13.318], [5.771, 9.946, 10.999], [5.185, 1.23, 5.702], [5.548, 3.638, 1.989]]}}, "run_times": ["a learned potential's quench at 0.5 K/ps in LAMMPS, 4 melts to a run, 4 runs (400 atoms): 4,824 to 4,891 s each on 4 vCPUs (AMD EPYC).", "a learned potential's quench of 6 small cells in LAMMPS (79 atoms): 162 s on 4 vCPUs (AMD EPYC).", "r²SCAN-D3 relaxation, 6 runs (77 to 82 atoms): 118 to 438 s each on 16 vCPUs (AMD EPYC).", "r²SCAN-D3 single point, 6 runs (77 to 82 atoms): 9 to 25 s each on 16 vCPUs (AMD EPYC, Intel Xeon).", "HSE06 single point, 6 runs (77 to 82 atoms): 27 to 51 s each on 16 vCPUs (AMD EPYC, Intel Xeon)."]}